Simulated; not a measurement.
{"formula": "Ca13Ga14", "space_group": "C2/m", "property": "plasma frequency and Fermi velocity", "method": {"name": "r²SCAN", "program": "The DFT code and BoltzTraP2 26.3.1", "known_error": "In our tests on 28 metals, its plasma frequencies missed the measured ones by 13% in the median and were mostly too high, most of all in the magnets Fe and FeSn, at 1.7 and 2.6 times the measured."}, "notes": ["BoltzTraP2 interpolated the bands from 704 irreducible k-points. The sums over the Fermi surface are at 300 K, without spin–orbit coupling. The plasma frequency is Drude's, unscreened. All electrons are taken to have one mean free path λ, which isn't calculated. Correlations that make electrons heavier are left out."], "values": {"plasma_frequency_eV": 1.44, "rms_fermi_velocity_1e5_m_per_s": 2.23, "resistivity_times_mean_free_path_1e-16_ohm_m2": 57.4, "lowest_plasma_frequency_eV": 1.27, "highest_plasma_frequency_eV": 1.56, "resistivity_times_mean_free_path_along_best_axis_1e-16_ohm_m2": 50.0, "resistivity_times_mean_free_path_along_worst_axis_1e-16_ohm_m2": 72.1}, "structure": {"cell": {"a": 15.115, "b": 9.53, "c": 9.479, "beta": 108.72}, "sites": [["Ca", "2a", 0, 0, 0], ["Ca", "4i", 0.193, 0, 0.5836], ["Ca", "4i", 0.4949, 0, 0.2943], ["Ca", "8j", 0.1407, 0.2193, 0.2752], ["Ca", "8j", 0.1466, 0.204, 0.8659], ["Ga", "4g", 0, 0.3483, 0], ["Ga", "4h", 0, 0.2221, 0.5], ["Ga", "4i", 0.0015, 0, 0.667], ["Ga", "4i", 0.2563, 0, 0.1499], ["Ga", "4i", 0.3404, 0, 0.9263], ["Ga", "8j", 0.1572, 0.3656, 0.5812]], "relaxed_in": "r²SCAN", "starting_structure": "a guess, made by putting other elements into another crystal's structure, and relaxing or resizing it with learned potentials"}, "ground_state": {"method": "r²SCAN", "program": "dft", "energy_above_hull_meV_per_atom": 22, "magnetic_order": "none"}, "notes_on_the_results": {"notes": ["The plasma frequency is 1.56 eV at 7° from [10−1], 1.49 along b and 1.27 at 20° from [101], with a root mean square of 1.44. On their own k-mesh, these sums have 0.39 states per eV and atom at the Fermi level.", "The resistivity times λ is 50.0 × 10⁻¹⁶ Ω m² at 7° from [10−1], 54.5 along b and 72.1 at 20° from [101], with a harmonic mean of 57.4."]}, "run_times": {"this_property": ["r²SCAN single point with band energies, 7 runs (27 atoms, 75 k-points): from 47 s (bands at 40 k-points) to 4.1 min (bands at 704 k-points) on 16 vCPUs, summing to 14 min.", "BoltzTraP2, band interpolation and Boltzmann transport, 4 runs (27 atoms): from 2 s (7 bands, 264 irreducible k-points) to 3 s (8 bands, 704 irreducible k-points) on 4 vCPUs (AMD EPYC), summing to 11 s.", "Together these used 3.7 vCPU-hours."]}}